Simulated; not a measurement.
{"formula": "La2Pt2O5", "space_group": "P4_2/m", "property": "Bader charges", "method": {"name": "r²SCAN, with Bader's analysis of the density", "program": "our DFT code", "known_error": "In our tests on over 100 crystals, our DFT code's and VASP's mean charges of an element differed by 0.01 e in the median, and by about 0.3 e at most, in perchlorates, where our DFT code's match a calculation with all the electrons."}, "notes": ["Sites are numbered by element in the order of the structure's list, and are given only where an element's atoms differ by 0.05 e or more.", "A Bader charge is not an oxidation state: in a salt it's usually smaller, and in an alloy it also counts how the atoms share the space.", "Our own script averages the atoms' charges, and gives any maximum of the density on a bond between two like atoms of a non-metal or metalloid to those atoms.", "The values leave out spin–orbit coupling.", "The remaining notes are on the crystal's structure and ground state.", "In our tests on compounds of Rh, Ir, Pd, Pt or Au with oxygen or a halogen, the gap in r²SCAN was typically 30 to 50% narrower than HSE06's, which may itself be too wide."], "values": {"mean_charges_e": {"La": 2.12, "Pt": 0.75, "O": -1.15}, "charges_of_unlike_sites_e": {"O1": -1.35, "O2": -1.1}, "mean_basin_volumes_Å3": {"La": 17.4, "Pt": 17.9, "O": 11.4}}, "structure": {"cell": {"a": 6.752, "c": 5.601}, "sites": [["La", "4j", 0.1065, 0.2615, 0], ["Pt", "4j", 0.4024, 0.6918, 0], ["O", "2e", 0, 0, 0.25], ["O", "8k", 0.2004, 0.5929, 0.2429]], "relaxed_in": "r²SCAN", "starting_structure": "a guess, made by putting other elements into another crystal's structure, and relaxing or resizing it with learned potentials"}, "ground_state": {"method": "r²SCAN", "program": "our DFT code", "energy_above_hull_meV_per_atom": 0, "magnetic_order": "none"}, "run_times": {"this_property": ["Our DFT code, r²SCAN single point with Bader charges (18 atoms, 144 k-points): 23 s on 4 vCPUs (AMD EPYC)."]}}